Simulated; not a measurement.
{"formula": "MnS2", "space_group": "C2/m", "property": "Bader charges", "method": {"name": "r²SCAN+rVV10, with Bader's analysis of the density", "program": "our DFT code", "known_error": "In our tests on over 100 crystals, our DFT code's and VASP's mean charges of an element differed by 0.01 e in the median, and by about 0.3 e at most, in perchlorates, where our DFT code's match a calculation with all the electrons."}, "notes": ["A Bader charge is not an oxidation state: in a salt it's usually smaller, and in an alloy it also counts how the atoms share the space.", "Our own script averages the atoms' charges, and gives any maximum of the density on a bond between two like atoms of a non-metal or metalloid to those atoms.", "The remaining notes are on the crystal's structure and ground state.", "A non-collinear magnetic order, of which none was calculated, may be lower.", "Without a U, the gap in r²SCAN+rVV10 of a compound with moments on an open d shell can be several times too narrow.", "r²SCAN+rVV10 can choose the wrong magnetic order, or give one to a crystal that really has none."], "caution": "The crystal's structure or ground state is in some doubt; see the notes after the results.", "values": {"mean_charges_e": {"Mn": 1.33, "S": -0.67}, "mean_basin_volumes_Å3": {"Mn": 8.8, "S": 23.3}}, "structure": {"cell": {"a": 5.745, "b": 3.342, "c": 6.083, "beta": 108.34}, "sites": [["Mn", "2a", 0, 0, 0], ["S", "4i", 0.2581, 0, 0.7709]], "relaxed_in": "r²SCAN+rVV10", "starting_structure": "a guess, made by putting other elements into another crystal's structure, and relaxing or resizing it with learned potentials"}, "ground_state": {"method": "r²SCAN+rVV10", "program": "our DFT code", "energy_above_hull_meV_per_atom": 0, "magnetic_order": "antiferromagnetic"}, "notes_on_the_results": {"notes": ["The remaining notes are on the crystal's structure and ground state.", "The crystal's structure is within 0.1 Å of space group R-3m.", "In its magnetic order, a distortion shifts atoms by up to 0.02 Å, which is averaged out in the structure that is given."]}, "run_times": {"this_property": ["Our DFT code, r²SCAN+rVV10 single point with Bader charges (12 atoms, 192 k-points, spin-polarised): 33 s on 16 vCPUs (Intel Xeon)."]}}